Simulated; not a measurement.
{"series": "Wet etching by OH⁻, with 3 further water molecules: Ge–GeH₃, with GeH₃ or OGeH₃ on the centre", "what_changes": "the number of OGeH₃ groups on the centre", "about": "These values are gathered from the members' own records, and the series may have further members that aren't given here. A pair of members is compared in the methods that have both. The methods disagree on it if two put it in opposite orders, each by more than any stated margin, and it's otherwise too close to tell if one is within that margin. Signs are counted likewise. A percentage is null where the mean size is within the margin. Agreement between methods doesn't show that they're right.", "quantities": [{"quantity": "the free-energy barrier at 25 °C, in kJ/mol, as the largest rise from the separate reactants, their complex or an intermediate", "methods_and_checks": ["Each cluster is a free molecule, whose name gives the bond that breaks after a dash, or as atoms 1 and 2 of its SMILES, and one step's rate isn't a film's etch rate. The functionals' values are def2-TZVPD single points by PySCF 2.15.1, in SMD water unless another continuum is named, on B3LYP-D4's structures, which a learned potential proposed, and with B3LYP-D4's vibrations. Any CCSD(T) is Psi4 1.11's DLPNO, with MP2's correction to the basis limit and ωB97M-V's solvation. The separate reactants are the cluster alone, and the etchant with its waters, each at 1 mol/L but for water, which is pure. Every method's barrier is along the path whose top is the lowest found by ωB97M-V, though it may start from a minimum beside that path, and every method's highest free energy is on that same path, which needn't be the lowest by the other methods. These calculations missed their check against measurements. ωB97M-V's barriers are 13 kJ/mol (17%) off on average for molecules in water, and order 49 of 53 clearly different pairs rightly, but its differences are about as far off as the measured ones are large. Against films' etch rates it's 27 kJ/mol (30%) off for Si, Ge and their compounds, and 44 (54%) too low for metals' oxides. It orders only 24 of 35 clear pairs of films rightly, and wrongly makes nitride faster than silica in dilute HF, and Ge slower than Si in H₂O₂.", "Water's own path also runs in such a bath, so a barrier above water's doesn't mean that this etchant slows the step."], "members": [{"member": "Ge(GeH₃)₃–GeH₃", "note": "Direct.", "ωB97M-V": 121.6, "PBE0-D3(BJ)": 118.8, "r²SCAN-D4": 105.0, "LC-ωPBE-D3(BJ)": 132.0, "ωB97M-V in C-PCM": 115.1}, {"member": "Ge(OGeH₃)(GeH₃)₂–GeH₃", "note": "Direct. Its record lists a doubt.", "ωB97M-V": 82.7, "PBE0-D3(BJ)": 86.4, "r²SCAN-D4": 78.2, "LC-ωPBE-D3(BJ)": 94.5, "ωB97M-V in C-PCM": 76.1}, {"member": "Ge(OGeH₃)₂(GeH₃)–GeH₃", "note": "Associative.", "ωB97M-V": 71.8, "PBE0-D3(BJ)": 71.8, "r²SCAN-D4": 57.4, "LC-ωPBE-D3(BJ)": 81.9, "ωB97M-V in C-PCM": 63.8}, {"member": "Ge(OGeH₃)₃–GeH₃", "note": "Associative.", "ωB97M-V": 75.0, "PBE0-D3(BJ)": 78.4, "r²SCAN-D4": 71.8, "LC-ωPBE-D3(BJ)": 92.6, "ωB97M-V in C-PCM": 68.3}], "agreement": {"margin": 4.0, "all methods": {"on_each_member's_sign": {"agree": 4, "disagree": 0}, "on_each_pair's_order": {"agree": 4, "disagree": 0, "too_close_to_tell": 2}}, "PBE0-D3(BJ) against ωB97M-V": {"on_each_member's_sign": {"agree": 4, "disagree": 0}, "on_each_pair's_order": {"agree": 5, "disagree": 0, "too_close_to_tell": 1}, "mean_difference": 1.08, "mean_absolute_difference_as_percent_of_the_mean_size": 2.8, "mean_absolute_difference_in_changes_between_members_as_percent_of_their_mean_size": 14.6}, "r²SCAN-D4 against ωB97M-V": {"on_each_member's_sign": {"agree": 4, "disagree": 0}, "on_each_pair's_order": {"agree": 5, "disagree": 0, "too_close_to_tell": 1}, "mean_difference": -9.67, "mean_absolute_difference_as_percent_of_the_mean_size": 11.0, "mean_absolute_difference_in_changes_between_members_as_percent_of_their_mean_size": 31.9}, "LC-ωPBE-D3(BJ) against ωB97M-V": {"on_each_member's_sign": {"agree": 4, "disagree": 0}, "on_each_pair's_order": {"agree": 4, "disagree": 0, "too_close_to_tell": 2}, "mean_difference": 12.5, "mean_absolute_difference_as_percent_of_the_mean_size": 14.2, "mean_absolute_difference_in_changes_between_members_as_percent_of_their_mean_size": 15.2}, "ωB97M-V in C-PCM against ωB97M-V": {"on_each_member's_sign": {"agree": 4, "disagree": 0}, "on_each_pair's_order": {"agree": 5, "disagree": 0, "too_close_to_tell": 1}, "mean_difference": -6.95, "mean_absolute_difference_as_percent_of_the_mean_size": 7.9, "mean_absolute_difference_in_changes_between_members_as_percent_of_their_mean_size": 2.9}}}, {"quantity": "the path's highest free energy above the separate reactants at 25 °C, in kJ/mol", "methods_and_checks": ["Each cluster is a free molecule, whose name gives the bond that breaks after a dash, or as atoms 1 and 2 of its SMILES, and one step's rate isn't a film's etch rate. The functionals' values are def2-TZVPD single points by PySCF 2.15.1, in SMD water unless another continuum is named, on B3LYP-D4's structures, which a learned potential proposed, and with B3LYP-D4's vibrations. Any CCSD(T) is Psi4 1.11's DLPNO, with MP2's correction to the basis limit and ωB97M-V's solvation. The separate reactants are the cluster alone, and the etchant with its waters, each at 1 mol/L but for water, which is pure. Every method's barrier is along the path whose top is the lowest found by ωB97M-V, though it may start from a minimum beside that path, and every method's highest free energy is on that same path, which needn't be the lowest by the other methods. These calculations missed their check against measurements. ωB97M-V's barriers are 13 kJ/mol (17%) off on average for molecules in water, and order 49 of 53 clearly different pairs rightly, but its differences are about as far off as the measured ones are large. Against films' etch rates it's 27 kJ/mol (30%) off for Si, Ge and their compounds, and 44 (54%) too low for metals' oxides. It orders only 24 of 35 clear pairs of films rightly, and wrongly makes nitride faster than silica in dilute HF, and Ge slower than Si in H₂O₂.", "Water's own path also runs in such a bath, so a barrier above water's doesn't mean that this etchant slows the step."], "members": [{"member": "Ge(GeH₃)₃–GeH₃", "ωB97M-V": 121.6, "PBE0-D3(BJ)": 118.8, "r²SCAN-D4": 105.0, "LC-ωPBE-D3(BJ)": 132.0, "ωB97M-V in C-PCM": 115.1}, {"member": "Ge(OGeH₃)(GeH₃)₂–GeH₃", "ωB97M-V": 82.7, "PBE0-D3(BJ)": 86.4, "r²SCAN-D4": 78.2, "LC-ωPBE-D3(BJ)": 94.5, "ωB97M-V in C-PCM": 76.1}, {"member": "Ge(OGeH₃)₂(GeH₃)–GeH₃", "ωB97M-V": 71.8, "PBE0-D3(BJ)": 71.8, "r²SCAN-D4": 57.4, "LC-ωPBE-D3(BJ)": 81.9, "ωB97M-V in C-PCM": 63.8}, {"member": "Ge(OGeH₃)₃–GeH₃", "ωB97M-V": 75.0, "PBE0-D3(BJ)": 78.4, "r²SCAN-D4": 71.8, "LC-ωPBE-D3(BJ)": 92.6, "ωB97M-V in C-PCM": 68.3}], "agreement": {"margin": 4.0, "all methods": {"on_each_member's_sign": {"agree": 4, "disagree": 0}, "on_each_pair's_order": {"agree": 4, "disagree": 0, "too_close_to_tell": 2}}, "PBE0-D3(BJ) against ωB97M-V": {"on_each_member's_sign": {"agree": 4, "disagree": 0}, "on_each_pair's_order": {"agree": 5, "disagree": 0, "too_close_to_tell": 1}, "mean_difference": 1.08, "mean_absolute_difference_as_percent_of_the_mean_size": 2.8, "mean_absolute_difference_in_changes_between_members_as_percent_of_their_mean_size": 14.6}, "r²SCAN-D4 against ωB97M-V": {"on_each_member's_sign": {"agree": 4, "disagree": 0}, "on_each_pair's_order": {"agree": 5, "disagree": 0, "too_close_to_tell": 1}, "mean_difference": -9.67, "mean_absolute_difference_as_percent_of_the_mean_size": 11.0, "mean_absolute_difference_in_changes_between_members_as_percent_of_their_mean_size": 31.9}, "LC-ωPBE-D3(BJ) against ωB97M-V": {"on_each_member's_sign": {"agree": 4, "disagree": 0}, "on_each_pair's_order": {"agree": 4, "disagree": 0, "too_close_to_tell": 2}, "mean_difference": 12.5, "mean_absolute_difference_as_percent_of_the_mean_size": 14.2, "mean_absolute_difference_in_changes_between_members_as_percent_of_their_mean_size": 15.2}, "ωB97M-V in C-PCM against ωB97M-V": {"on_each_member's_sign": {"agree": 4, "disagree": 0}, "on_each_pair's_order": {"agree": 5, "disagree": 0, "too_close_to_tell": 1}, "mean_difference": -6.95, "mean_absolute_difference_as_percent_of_the_mean_size": 7.9, "mean_absolute_difference_in_changes_between_members_as_percent_of_their_mean_size": 2.9}}}]}